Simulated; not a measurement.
{"formula": "LaCo2BC", "space_group": "Cmcm", "property": "altermagnetism and spin splitting", "method": {"name": "r²SCAN", "program": "dft", "known_error": "Its classing of a given order agreed with a second analysis for all 137 antiferromagnets in our tests, so it is as sure as the calculated order and structure."}, "caution": "The crystal's structure or ground state is in some doubt; see the notes after the results.", "values": {"is_altermagnet": false, "largest_spin_moment_within_a_sphere_μB": 0.87}, "structure": {"cell": {"a": 3.898, "b": 10.044, "c": 6.554}, "sites": [["La", "4c", 0, 0.4484, 0.25], ["Co", "8f", 0, 0.1734, 0.0565], ["B", "4c", 0, 0.7351, 0.25], ["C", "4a", 0, 0, 0]], "relaxed_in": "r²SCAN", "starting_structure": "a guess, made by putting other elements into a structure that a learned potential had relaxed, and scaling its cell"}, "ground_state": {"method": "r²SCAN", "program": "dft", "energy_above_hull_meV_per_atom": 367, "magnetic_order": "antiferromagnetic"}, "notes_on_the_results": {"notes": ["In the calculated order, spins are parallel out to 2.59 Å, and opposed in all of the Co–Co pairs at 3.56 Å and in none at 3.90 Å. The real crystal's pattern can be another.", "It isn't an altermagnet, since a translation takes one spin's atoms to the other's, which makes the two spins' bands the same at every k-point. None of the orders that were searched is one.", "The remaining notes are on the crystal's structure and ground state.", "DFT often gives a metal weak moments that the real one lacks, so this one's may not be real."]}}